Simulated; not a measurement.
{"formula": "FrK4I5", "space_group": "Immm", "property": "effective masses", "method": {"name": "r²SCAN+rVV10 without spin–orbit coupling or phonons, as the bare bands' conductivity masses, averaged over each edge's carriers at 300 K", "program": "The DFT code and BoltzTraP2 26.3.1", "known_error": "In our tests against HSE06 with spin–orbit coupling, r²SCAN's mean masses were 8% off for the electrons of 12 semiconductors and 13% off for the holes of nine, which were mostly too light."}, "notes": ["A carrier's mass is the harmonic mean over directions.", "The distance to the next band is the least at one k-point, among the states within 0.1 eV of the edge.", "Spin–orbit coupling on its heavy atoms can change the masses markedly.", "The remaining notes are on the crystal's structure and ground state.", "Nearly all the compounds of Fr from which the hull is built are copies of like elements' compounds, so a missing competing phase is likelier than usual.", "The gap of a halide in r²SCAN+rVV10 is typically 25 to 35% too narrow, by our tests.", "With spin–orbit coupling a gap in r²SCAN+rVV10 is usually too narrow, so it needn't be nearer the real one than the gap without."], "values": {"electron_mass_mₑ": 0.35, "electron_masses_by_direction_mₑ": {"along a": 0.34, "along b": 0.35, "along c": 0.37}, "electron_density_of_states_mass_mₑ": 0.34, "effective_density_of_conduction_states_at_300_K_per_cm3": 5e+18, "conduction_bottom_at": "Γ", "distance_to_the_next_conduction_band_eV": 0.74, "hole_mass_mₑ": 2.0, "hole_masses_by_direction_mₑ": {"along b": 0.89, "along a": 4.4, "along c": 5.6}, "hole_density_of_states_mass_mₑ": 5.0, "effective_density_of_valence_states_at_300_K_per_cm3": 2.8e+20, "valence_top_at": "Γ", "distance_to_the_next_valence_band_eV": 0.0}, "structure": {"cell": {"a": 5.027, "b": 7.269, "c": 25.527}, "sites": [["Fr", "2a", 0, 0, 0], ["K", "4i", 0, 0, 0.2066], ["K", "4i", 0, 0, 0.3982], ["I", "2d", 0.5, 0, 0.5], ["I", "4j", 0.5, 0, 0.113], ["I", "4j", 0.5, 0, 0.3024]], "relaxed_in": "r²SCAN+rVV10", "starting_structure": "a guess, made by putting other elements into another crystal's structure, with its cell estimated from like compounds, by learned potentials and a fit to DFT's volumes"}, "ground_state": {"method": "r²SCAN+rVV10", "program": "dft", "energy_above_hull_meV_per_atom": 31, "magnetic_order": "none"}, "run_times": {"this_property": ["r²SCAN+rVV10 single point with band energies, 6 runs (10 atoms, 25 k-points): from 22 s (bands at 32 k-points) to 2.3 min (bands at 320 k-points) on 16 vCPUs (Intel Xeon), summing to 6.5 min.", "BoltzTraP2, band interpolation and Boltzmann transport (10 atoms, 11 bands, 484 irreducible k-points): 10 s on 4 vCPUs (AMD EPYC).", "Together these used 1.7 vCPU-hours."]}}